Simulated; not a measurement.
{"material": "I4₁/amd HfSiO₄(101) on F-43m AlP(110)", "family": "junctions of semiconductors and insulators", "design": {"substrate": "AlP", "film": "HfSiO4", "fit": 1}, "method": "One abrupt interface between two stoichiometric slabs in vacuum, at 0 K, with the film strained to the substrate. Indices are on the axes of each space group's standard setting. Each crystal was relaxed beforehand in r²SCAN+rVV10 in VASP. The learned potential PET-MAD ranked its faces and endings, and with D3 chose the arrangement, and but for magnetic metals and some other magnets set the film's thinning and inner displacements and each slab's far face, which DFT holds as they are. r²SCAN+rVV10 in our DFT code (PAW, 480 eV, dipole correction) relaxed up to 6 Å on each side of the interface, and the same atoms of each slab alone, for up to three pairs of endings. The values are those of the pair with the highest work of separation less the cost of its two cuts, which is the potential's less what the bare slabs gain in DFT. Band edges are those of the unstrained bulk crystals in HSE06, plus any spin–orbit shift from r²SCAN in VASP, lined up by the atoms' potentials in each slab's middle, and followed to the interface along any field there.", "check_against_measurements": {"summary": "The valence offsets were compared with published measurements on 103 pairs, whatever face was measured, and the conduction offsets on 40, many of them derived from measured gaps. They were 0.91 and 0.93 eV off (root mean square). Half of the valence offsets were within 0.38 eV, but 19 missed by over 1 eV, and the worst by 3.9 eV. Sorted afterwards, those with a face that is said to be made neutral by a partly filled plane, or with a warning of a field, did no better than predicting no change, and those with a gap of over 6 eV were about 1.2 eV off. The work and the dipole are unchecked. About a fifth of the library was added after this comparison: most of its magnets, ordered alloys and semimetals, every crystal of over 24 atoms, and those with Pr, Nd or a noble gas.", "properties": {"valence offset": {"bar": "missed, with a mean error in a change of 0.92 eV, against a bar of 0.35 and 1.76 for predicting no change", "least_change_taken_as_resolved": "0.95 eV"}, "conduction offset": {"bar": "missed, with a mean error in a change of 0.70 eV, against a bar of 0.35 and 1.42 for predicting no change", "least_change_taken_as_resolved": "0.95 eV"}}}, "known_limit": "Our DFT code often warns that a k-mesh, which is shifted off Γ, lacks the crystal's symmetry. For 107 bulk crystals with that warning, the HSE06 gaps were within 0.1 eV of VASP's. Its effect on the slabs is untested.", "warnings": ["Nothing tests how far the two crystals would react in time, or whether this interface could be grown. Other faces, endings or oxygen contents can give very different values."], "substrate": {"formula": "AlP", "space_group": "F-43m", "lattice_lengths_A": [5.464, 5.464, 5.464], "face": "(110)", "cells_in_the_ending": 1, "outer_planes_before_relaxing": "AlP, AlP at 1.9 Å", "on_the_relaxed_bare_face": "each element's outermost atom lies at a depth of 0.0 Å for P and 0.6 Å for Al", "hse06_gap_eV": 2.27, "r2scan_rvv10_gap_without_spin_orbit_coupling_eV": 1.86, "spin_orbit_coupling_included": false, "bare_ionisation_energy_eV": 6.29, "bare_electron_affinity_eV": 4.03}, "film": {"formula": "HfSiO4", "space_group": "I4_1/amd", "lattice_lengths_A": [6.557, 6.557, 5.963], "face": "(101)", "cells_in_the_ending": 1, "outer_planes_before_relaxing": "Hf, O₃ at 0.4 Å, SiO at 1.1 Å, SiO at 2.2 Å", "on_the_relaxed_bare_face": "each element's outermost atom lies at a depth of 0.0 Å for O, 0.3 Å for Hf and 0.8 Å for Si", "note": "The lattice lengths are the unstrained crystal's, and the bare levels the strained film's.", "hse06_gap_eV": 7.29, "r2scan_rvv10_gap_without_spin_orbit_coupling_eV": 6.06, "spin_orbit_coupling_included": true, "bare_ionisation_energy_eV": 7.56, "bare_electron_affinity_eV": 0.27}, "fit": "3 cells of HfSiO₄(101) on 4 of AlP(110), with [1-1-1] along [001], in 84.4 Å² and 260 atoms; the film is strained by +0.7% and −3.8% in the plane and +1.0% along its normal", "values": {"valence_offset_eV": -2.27, "conduction_offset_eV": 2.75, "work_of_separation_J_per_m2": 0.86, "shortest_distance_across_A": 1.87, "interface_dipole_eV": -1.01, "alignment": "straddling (type I), with the lower conduction edge in AlP and the higher valence edge in AlP"}, "standard_errors": {}, "definitions": {"valence_offset_eV": "The film's valence edge less the substrate's.", "conduction_offset_eV": "The film's conduction edge less the substrate's.", "work_of_separation_J_per_m2": "The energy to part the interface into two relaxed slabs, with the film still strained.", "shortest_distance_across_A": "The shortest distance between an atom of the substrate and one of the film.", "interface_dipole_eV": "How far joining raises the film's levels against the substrate's, from where a common vacuum level puts them."}, "search": ["the learned potential PET-MAD, with D3's dispersion, relaxed 32 placings, and has a work of separation of 0.79 J/m² for this one", "AlP ends, before relaxing and in one cell of its face, in AlP, AlP at 1.9 Å", "HfSiO₄ ends, before relaxing and in one cell of its face, in Hf, O₃ at 0.4 Å, SiO at 1.1 Å, SiO at 2.2 Å"], "other_endings": [], "bonding": "shortest distance across 1.87 Å (O–Al, the film's atom first); contacts within 1.17 times their covalent radii and 0.7 Å of both atoms' shortest: O–Al 3.6 per nm² at 1.87–1.89 Å, Hf–P 4.7 per nm² at 2.55–2.92 Å, Hf–Al 1.2 per nm² at 3.26 Å", "structure": {"cell_A": [[0.0, 5.464, 0.0], [-15.453, 0.0, 0.0], [0.0, 0.0, 53.76]], "symbols": "Al P Al P Al P Al P Al P Al P Al P Al P Al P Al P Al P Al P Al P Al P Al P Al P Al P Al P Al P Al P Al P Al P Al P Al P Al P Al P Al P Al P Al P Al P Al P Al P Al P Al P Al P Al P Al P Al P Al P Al P Hf O O O O Si Si O O O O Hf Hf O O O O Si Si O O O O Hf Hf O O O O Si Si O O O O Hf Hf O O O O Si Si O O O O Hf Hf O O O O Si Si O O O O Hf Hf O O O O Si Si O O O O Hf Hf O O O O Si Si O O O O Hf Hf O O O O Si Si O O O O Hf Hf O O O O Si Si O O O O Hf Hf O O O O Si Si O O O O Hf Hf O O O O Si Si O O O O Hf Hf O O O O Si Si O O O O Hf Hf O O O O Si Si O O O O Hf Hf O O O O Si Si O O O O Hf Hf O O O O Si Si O O O O Hf", "substrate_atoms": 80, "positions_from_the_learned_potential_A": [[-9.66, 2.33, 7.23], [-11.6, 1.22, 6.62], [-11.59, 0.0, 8.64], [-9.66, 4.1, 8.74], [-9.66, 2.72, 10.67], [-11.59, 1.34, 10.64], [-11.59, 0.0, 12.58], [-9.66, 4.1, 12.58], [-9.66, 2.73, 14.51], [-11.59, 1.37, 14.51], [-11.59, 0.0, 16.45], [-9.66, 4.1, 16.45], [-9.66, 2.73, 18.38], [-11.59, 1.37, 18.38], [-11.61, 5.44, 20.22], [-9.65, 4.15, 20.22], [-9.65, 2.86, 22.15], [-11.59, 1.49, 22.02], [-11.67, 5.17, 23.43], [-9.76, 4.18, 24.07], [-5.8, 2.33, 7.23], [-7.73, 1.22, 6.62], [-7.73, 0.0, 8.64], [-5.8, 4.1, 8.74], [-5.79, 2.72, 10.67], [-7.73, 1.34, 10.64], [-7.73, 0.0, 12.58], [-5.8, 4.1, 12.58], [-5.8, 2.73, 14.51], [-7.73, 1.37, 14.51], [-7.73, 0.0, 16.45], [-5.8, 4.1, 16.45], [-5.8, 2.73, 18.38], [-7.73, 1.37, 18.38], [-7.7, 0.01, 20.33], [-5.77, 4.08, 20.33], [-5.8, 2.72, 22.3], [-7.79, 1.47, 22.21], [-8.06, 0.29, 24.21], [-6.11, 4.29, 24.01], [-1.94, 2.33, 7.23], [-3.87, 1.22, 6.62], [-3.86, 0.0, 8.64], [-1.93, 4.1, 8.74], [-1.93, 2.72, 10.67], [-3.86, 1.34, 10.64], [-3.86, 0.0, 12.58], [-1.93, 4.1, 12.58], [-1.93, 2.73, 14.51], [-3.86, 1.37, 14.51], [-3.86, 0.0, 16.45], [-1.93, 4.1, 16.45], [-1.93, 2.73, 18.38], [-3.86, 1.37, 18.38], [-3.85, 0.03, 20.41], [-1.95, 4.05, 20.34], [-1.84, 2.66, 22.29], [-3.83, 1.33, 22.48], [-3.84, 4.97, 24.25], [-1.69, 3.9, 24.24], [-13.53, 2.33, 7.23], [-0.0, 1.22, 6.62], [-0.0, 0.0, 8.64], [-13.52, 4.1, 8.74], [-13.52, 2.72, 10.67], [-15.45, 1.34, 10.64], [0.0, 0.0, 12.58], [-13.52, 4.1, 12.58], [-13.52, 2.73, 14.51], [0.0, 1.37, 14.51], [0.0, 0.0, 16.45], [-13.52, 4.1, 16.45], [-13.52, 2.73, 18.38], [0.0, 1.37, 18.38], [-0.03, 5.45, 20.35], [-13.55, 4.11, 20.25], [-13.61, 2.66, 22.11], [-15.41, 1.19, 22.39], [-15.11, 5.18, 24.42], [-13.32, 3.77, 24.1], [-8.13, 2.64, 46.88], [-6.74, 1.29, 47.14], [-9.86, 3.5, 47.14], [-9.31, 0.96, 46.59], [-7.02, 4.21, 46.22], [-11.22, 3.73, 46.32], [-9.26, 1.05, 45.03], [-8.3, 2.4, 44.86], [-11.11, 3.9, 44.65], [-8.7, 5.26, 44.19], [-10.62, 1.16, 44.19], [-7.22, 3.93, 43.88], [-10.41, 4.88, 42.85], [-8.95, 3.52, 42.47], [-7.03, 2.16, 42.46], [-6.53, 4.92, 42.21], [-9.37, 0.91, 41.71], [-8.43, 2.22, 41.66], [-6.41, 5.07, 40.6], [-10.62, 4.56, 40.56], [-8.31, 2.38, 40.06], [-11.04, 1.97, 39.77], [-7.8, 5.14, 39.78], [-9.59, 0.58, 39.45], [-7.58, 3.42, 38.37], [-11.28, 0.2, 38.04], [-9.37, 4.33, 38.03], [-8.86, 1.62, 37.75], [-6.55, 4.89, 37.25], [-10.76, 4.39, 37.21], [-8.74, 1.78, 36.15], [-7.8, 3.09, 36.11], [-10.65, 4.54, 35.6], [-8.22, 0.5, 35.32], [-10.13, 1.84, 35.33], [-6.77, 4.56, 34.99], [-9.91, 0.12, 33.91], [-8.46, 4.19, 33.59], [-6.55, 2.85, 33.57], [-11.19, 3.79, 33.3], [-8.88, 1.6, 32.8], [-7.94, 2.91, 32.75], [-11.07, 3.94, 31.7], [-10.13, 5.25, 31.65], [-7.85, 3.03, 31.14], [-10.55, 2.64, 30.87], [-7.32, 0.35, 30.87], [-9.12, 1.23, 30.5], [-7.14, 4.02, 29.5], [-10.84, 0.84, 29.12], [-8.92, 4.9, 29.17], [-8.25, 2.06, 28.68], [-11.22, 3.69, 28.45], [-10.29, 5.01, 28.32], [-8.28, 2.27, 27.03], [-7.36, 3.65, 27.07], [-10.11, 5.07, 26.75], [-7.71, 1.05, 25.9], [-9.76, 2.34, 26.5], [-11.37, 3.49, 26.25], [-2.98, 4.46, 46.88], [-1.59, 3.11, 47.14], [-4.71, 5.32, 47.14], [-4.16, 2.78, 46.59], [-1.87, 0.56, 46.22], [-6.07, 0.09, 46.32], [-4.11, 2.87, 45.03], [-3.15, 4.22, 44.86], [-5.96, 0.25, 44.65], [-3.54, 1.62, 44.19], [-5.47, 2.98, 44.19], [-2.07, 0.29, 43.88], [-5.26, 1.24, 42.85], [-3.8, 5.34, 42.47], [-1.88, 3.98, 42.46], [-1.37, 1.27, 42.21], [-4.22, 2.73, 41.71], [-3.28, 4.04, 41.66], [-1.26, 1.43, 40.6], [-5.47, 0.92, 40.56], [-3.16, 4.2, 40.06], [-5.89, 3.79, 39.77], [-2.65, 1.49, 39.78], [-4.44, 2.4, 39.45], [-2.43, 5.24, 38.37], [-6.13, 2.02, 38.04], [-4.22, 0.69, 38.03], [-3.71, 3.44, 37.75], [-1.4, 1.25, 37.25], [-5.61, 0.74, 37.21], [-3.59, 3.6, 36.15], [-2.65, 4.91, 36.11], [-5.49, 0.9, 35.6], [-3.07, 2.32, 35.32], [-4.98, 3.66, 35.33], [-1.62, 0.92, 34.99], [-4.76, 1.94, 33.91], [-3.31, 0.55, 33.59], [-1.4, 4.67, 33.57], [-6.04, 0.14, 33.3], [-3.73, 3.42, 32.8], [-2.79, 4.73, 32.75], [-5.92, 0.3, 31.7], [-4.98, 1.61, 31.65], [-2.71, 4.9, 31.15], [-5.43, 4.44, 30.92], [-2.16, 2.22, 30.86], [-3.96, 3.11, 30.53], [-1.96, 0.47, 29.5], [-5.68, 2.67, 29.21], [-3.7, 1.45, 29.06], [-3.35, 4.32, 28.81], [-5.97, 5.45, 28.48], [-5.15, 1.43, 28.34], [-3.05, 4.36, 27.22], [-1.96, 0.1, 27.16], [-5.33, 1.58, 26.77], [-2.8, 2.84, 26.8], [-4.15, 4.85, 26.1], [-6.19, 5.18, 26.4], [-13.28, 0.82, 46.88], [-11.89, 4.93, 47.14], [-15.02, 1.67, 47.14], [-14.47, 4.6, 46.59], [-12.17, 2.38, 46.22], [-0.92, 1.91, 46.32], [-14.41, 4.69, 45.03], [-13.45, 0.57, 44.86], [-0.8, 2.07, 44.65], [-13.85, 3.44, 44.19], [-0.32, 4.8, 44.19], [-12.37, 2.11, 43.88], [-0.1, 3.06, 42.85], [-14.1, 1.7, 42.47], [-12.18, 0.34, 42.46], [-11.68, 3.1, 42.21], [-14.52, 4.55, 41.71], [-13.58, 0.4, 41.66], [-11.56, 3.25, 40.6], [-0.32, 2.74, 40.56], [-13.47, 0.56, 40.06], [-0.74, 0.15, 39.77], [-12.95, 3.31, 39.78], [-14.74, 4.22, 39.45], [-12.73, 1.6, 38.37], [-0.98, 3.84, 38.04], [-14.52, 2.51, 38.03], [-14.01, 5.26, 37.75], [-11.7, 3.07, 37.25], [-0.46, 2.56, 37.21], [-13.89, 5.42, 36.15], [-12.95, 1.27, 36.11], [-0.34, 2.72, 35.6], [-13.37, 4.14, 35.32], [-15.28, 0.02, 35.33], [-11.92, 2.74, 34.99], [-15.06, 3.76, 33.91], [-13.61, 2.37, 33.59], [-11.7, 1.03, 33.57], [-0.89, 1.96, 33.3], [-14.03, 5.24, 32.8], [-13.09, 1.09, 32.75], [-0.77, 2.12, 31.7], [-15.28, 3.43, 31.65], [-13.0, 1.24, 31.14], [-0.27, 0.82, 30.9], [-12.46, 4.02, 30.88], [-14.25, 4.93, 30.53], [-12.28, 2.25, 29.44], [-0.57, 4.49, 29.22], [-14.0, 3.28, 29.13], [-13.73, 0.59, 28.72], [-0.8, 1.91, 28.45], [-15.4, 3.29, 28.37], [-13.51, 0.68, 27.08], [-12.61, 2.03, 27.07], [-15.39, 3.42, 26.77], [-12.76, 4.87, 26.56], [-14.84, 0.75, 25.97], [-1.18, 1.89, 26.36]], "relaxed_positions_A": [[-9.66, 2.33, 7.23], [-11.6, 1.22, 6.62], [-11.59, 0.0, 8.64], [-9.66, 4.1, 8.74], [-9.66, 2.72, 10.67], [-11.59, 1.34, 10.64], [-11.59, 0.0, 12.58], [-9.66, 4.1, 12.58], [-9.66, 2.73, 14.51], [-11.59, 1.37, 14.51], [-11.59, 0.0, 16.45], [-9.66, 4.1, 16.45], [-9.66, 2.73, 18.38], [-11.59, 1.37, 18.38], [-11.61, 5.44, 20.23], [-9.65, 4.15, 20.23], [-9.67, 2.86, 22.16], [-11.6, 1.48, 22.05], [-11.69, 5.17, 23.46], [-9.77, 4.18, 24.08], [-5.8, 2.33, 7.23], [-7.73, 1.22, 6.62], [-7.73, 0.0, 8.64], [-5.8, 4.1, 8.74], [-5.79, 2.72, 10.67], [-7.73, 1.34, 10.64], [-7.73, 0.0, 12.58], [-5.8, 4.1, 12.58], [-5.8, 2.73, 14.51], [-7.73, 1.37, 14.51], [-7.73, 0.0, 16.45], [-5.8, 4.1, 16.45], [-5.8, 2.73, 18.38], [-7.73, 1.37, 18.38], [-7.7, 0.01, 20.33], [-5.77, 4.09, 20.34], [-5.81, 2.73, 22.3], [-7.8, 1.47, 22.22], [-8.06, 0.31, 24.22], [-6.12, 4.27, 24.05], [-1.94, 2.33, 7.23], [-3.87, 1.22, 6.62], [-3.86, 0.0, 8.64], [-1.93, 4.1, 8.74], [-1.93, 2.72, 10.67], [-3.86, 1.34, 10.64], [-3.86, 0.0, 12.58], [-1.93, 4.1, 12.58], [-1.93, 2.73, 14.51], [-3.86, 1.37, 14.51], [-3.86, 0.0, 16.45], [-1.93, 4.1, 16.45], [-1.93, 2.73, 18.38], [-3.86, 1.37, 18.38], [-3.85, 0.03, 20.41], [-1.95, 4.04, 20.35], [-1.84, 2.64, 22.29], [-3.84, 1.31, 22.51], [-3.86, 4.98, 24.27], [-1.7, 3.9, 24.25], [-13.53, 2.33, 7.23], [-0.0, 1.22, 6.62], [-0.0, 0.0, 8.64], [-13.52, 4.1, 8.74], [-13.52, 2.72, 10.67], [-15.45, 1.34, 10.64], [0.0, 0.0, 12.58], [-13.52, 4.1, 12.58], [-13.52, 2.73, 14.51], [0.0, 1.37, 14.51], [0.0, 0.0, 16.45], [-13.52, 4.1, 16.45], [-13.52, 2.73, 18.38], [0.0, 1.37, 18.38], [-0.04, 5.45, 20.35], [-13.56, 4.1, 20.27], [-13.63, 2.65, 22.12], [-15.42, 1.17, 22.42], [-15.1, 5.17, 24.46], [-13.32, 3.73, 24.14], [-8.12, 2.66, 46.89], [-6.73, 1.32, 47.15], [-9.86, 3.52, 47.15], [-9.31, 0.98, 46.6], [-7.01, 4.23, 46.23], [-11.21, 3.76, 46.33], [-9.25, 1.07, 45.04], [-8.29, 2.42, 44.87], [-11.1, 3.92, 44.66], [-8.69, 5.29, 44.2], [-10.61, 1.19, 44.2], [-7.21, 3.96, 43.89], [-10.4, 4.91, 42.86], [-8.94, 3.54, 42.48], [-7.02, 2.18, 42.47], [-6.52, 4.94, 42.22], [-9.36, 0.93, 41.72], [-8.42, 2.24, 41.67], [-6.4, 5.1, 40.61], [-10.61, 4.59, 40.57], [-8.31, 2.4, 40.07], [-11.03, 2.0, 39.78], [-7.79, 5.16, 39.79], [-9.58, 0.6, 39.45], [-7.57, 3.44, 38.37], [-11.27, 0.23, 38.05], [-9.36, 4.35, 38.04], [-8.85, 1.64, 37.76], [-6.54, 4.92, 37.26], [-10.75, 4.41, 37.22], [-8.73, 1.8, 36.16], [-7.79, 3.11, 36.11], [-10.64, 4.57, 35.61], [-8.21, 0.52, 35.33], [-10.12, 1.86, 35.33], [-6.76, 4.59, 35.0], [-9.9, 0.15, 33.92], [-8.45, 4.21, 33.6], [-6.54, 2.88, 33.58], [-11.18, 3.81, 33.31], [-8.87, 1.62, 32.81], [-7.93, 2.93, 32.76], [-11.06, 3.97, 31.7], [-10.12, 5.28, 31.66], [-7.84, 3.06, 31.15], [-10.54, 2.66, 30.89], [-7.31, 0.38, 30.89], [-9.11, 1.26, 30.5], [-7.13, 4.05, 29.51], [-10.83, 0.87, 29.12], [-8.92, 4.91, 29.2], [-8.24, 2.06, 28.69], [-11.22, 3.73, 28.47], [-10.28, 5.04, 28.32], [-8.28, 2.29, 27.05], [-7.36, 3.68, 27.12], [-10.07, 5.08, 26.76], [-7.7, 1.08, 25.91], [-9.76, 2.36, 26.52], [-11.36, 3.52, 26.25], [-2.97, 4.48, 46.89], [-1.58, 3.14, 47.15], [-4.7, 5.34, 47.15], [-4.15, 2.8, 46.6], [-1.86, 0.59, 46.23], [-6.06, 0.12, 46.33], [-4.1, 2.89, 45.04], [-3.14, 4.24, 44.87], [-5.95, 0.28, 44.66], [-3.54, 1.65, 44.2], [-5.46, 3.01, 44.2], [-2.06, 0.32, 43.89], [-5.25, 1.27, 42.86], [-3.79, 5.36, 42.48], [-1.87, 4.0, 42.47], [-1.37, 1.3, 42.22], [-4.21, 2.75, 41.72], [-3.27, 4.07, 41.67], [-1.25, 1.46, 40.61], [-5.46, 0.95, 40.57], [-3.15, 4.22, 40.07], [-5.88, 3.82, 39.78], [-2.64, 1.52, 39.79], [-4.43, 2.42, 39.45], [-2.42, 5.26, 38.37], [-6.12, 2.05, 38.05], [-4.21, 0.71, 38.04], [-3.7, 3.47, 37.76], [-1.39, 1.28, 37.26], [-5.6, 0.77, 37.22], [-3.58, 3.62, 36.16], [-2.64, 4.93, 36.11], [-5.49, 0.93, 35.61], [-3.06, 2.34, 35.33], [-4.97, 3.68, 35.33], [-1.61, 0.95, 35.0], [-4.75, 1.97, 33.92], [-3.3, 0.57, 33.6], [-1.39, 4.7, 33.58], [-6.03, 0.17, 33.31], [-3.72, 3.44, 32.81], [-2.78, 4.76, 32.76], [-5.91, 0.33, 31.7], [-4.97, 1.64, 31.66], [-2.69, 4.93, 31.16], [-5.41, 4.46, 30.93], [-2.15, 2.24, 30.88], [-3.95, 3.14, 30.53], [-1.95, 0.5, 29.5], [-5.67, 2.69, 29.22], [-3.69, 1.47, 29.08], [-3.35, 4.34, 28.82], [-5.96, 5.48, 28.5], [-5.14, 1.46, 28.34], [-3.04, 4.39, 27.22], [-1.95, 0.14, 27.17], [-5.32, 1.61, 26.78], [-2.79, 2.87, 26.82], [-4.15, 4.88, 26.11], [-6.18, 5.2, 26.41], [-13.27, 0.84, 46.89], [-11.88, 4.96, 47.15], [-15.01, 1.7, 47.15], [-14.46, 4.62, 46.6], [-12.17, 2.41, 46.23], [-0.91, 1.94, 46.33], [-14.4, 4.72, 45.04], [-13.45, 0.6, 44.87], [-0.8, 2.1, 44.66], [-13.84, 3.47, 44.2], [-0.31, 4.83, 44.2], [-12.36, 2.14, 43.89], [-0.09, 3.09, 42.86], [-14.09, 1.72, 42.48], [-12.17, 0.36, 42.47], [-11.67, 3.12, 42.22], [-14.51, 4.57, 41.72], [-13.57, 0.42, 41.67], [-11.55, 3.28, 40.61], [-0.31, 2.77, 40.57], [-13.46, 0.58, 40.07], [-0.73, 0.18, 39.78], [-12.94, 3.34, 39.79], [-14.73, 4.24, 39.45], [-12.72, 1.62, 38.37], [-0.97, 3.87, 38.05], [-14.51, 2.53, 38.04], [-14.0, 5.29, 37.76], [-11.69, 3.1, 37.26], [-0.45, 2.59, 37.22], [-13.88, 5.44, 36.16], [-12.94, 1.29, 36.11], [-0.33, 2.75, 35.61], [-13.36, 4.16, 35.33], [-15.27, 0.04, 35.33], [-11.91, 2.77, 35.0], [-15.05, 3.79, 33.92], [-13.6, 2.39, 33.6], [-11.69, 1.06, 33.58], [-0.88, 1.99, 33.31], [-14.02, 5.26, 32.81], [-13.08, 1.11, 32.76], [-0.76, 2.15, 31.7], [-15.27, 3.46, 31.66], [-12.99, 1.27, 31.15], [-0.26, 0.84, 30.92], [-12.46, 4.04, 30.9], [-14.24, 4.95, 30.53], [-12.27, 2.28, 29.45], [-0.57, 4.51, 29.23], [-14.0, 3.29, 29.15], [-13.72, 0.59, 28.72], [-0.8, 1.93, 28.45], [-15.39, 3.31, 28.37], [-13.5, 0.71, 27.09], [-12.62, 2.07, 27.1], [-15.38, 3.44, 26.77], [-12.71, 4.95, 26.53], [-14.83, 0.77, 25.98], [-1.18, 1.93, 26.34]], "largest_force_eV_per_A": 0.041}, "notes_on_the_results": {"warnings": ["In the slab of HfSiO₄, the elements' potentials have shifted from the bulk's by amounts that differ by 0.29 eV, and their mean places its edges."]}, "run_times": ["structure search with the learned potential PET-MAD and D3 (260 atoms): 981 s on 16 vCPUs (AMD EPYC).", "r²SCAN+rVV10 potentials and edges of a bulk crystal in our DFT code, 2 runs (2 to 12 atoms): 7 to 12 s each on 16 vCPUs (AMD EPYC).", "HSE06 band edges of a bulk crystal in our DFT code, 2 runs (2 to 12 atoms): 4 to 29 s each on 16 vCPUs (AMD EPYC, Intel Xeon).", "r²SCAN+rVV10 relaxation of a slab in our DFT code, 3 runs (80 to 260 atoms): 27 to 1,063 s each on 16 vCPUs (AMD EPYC).", "r²SCAN+rVV10 single point of a slab in our DFT code, 3 runs (80 to 260 atoms): 19 to 401 s each on 16 vCPUs (AMD EPYC, Intel Xeon)."]}